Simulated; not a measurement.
{"property": "nucleation of a metal on a surface: a small cluster, flat against heaped", "metal": "Mg", "atoms": 3, "substrate": "bare TiN(111), ending in Ti", "series": ["Mg clusters on bare TiN(111), ending in Ti, by the number of atoms", "Clusters of 3 atoms on bare TiN(111), ending in Ti, by the metal", "Clusters of 3 Mg atoms, by the substrate"], "slab": "The slab was cut from the bulk crystal, with 7 atomic layers, of which 4 are Ti. The lowest 3 are held at the bulk's places. A held layer of O covers its back. Its cell has 96 atoms. This slab's lowest state is magnetic in r²SCAN+rVV10, and more weakly so in RPBE, which wasn't checked against a measurement.", "method": "Plane-wave PAW DFT, with a dipole correction, a 3×3 k-mesh and 0.15 eV of Gaussian smearing, from which the energies are extrapolated to none. PBEsol (cutoff 510 eV) chose the structures. r²SCAN+rVV10 (570 eV) and RPBE (510 eV) relaxed those again wherever they give a value, with no wider search. All are on r²SCAN+rVV10's lattice. In the DFT code each final energy had a search for lower electronic states with collinear spins, which doesn't try every magnetic order. There is no spin–orbit, zero-point or thermal term, and no vibrations were calculated. The free atom is in each method's lowest state, which needn't be the real atom's.", "search": "The learned potentials PET-MAD-S v1.6.0 and PET-OMat-S v1.0.0 (with D3) and a third one relaxed 370 random, grown and altered starts, and any that split or came within 4.3 Å of its periodic image was dropped. PBEsol at 450 eV on a 2×2 k-mesh shifted off Γ began to relax 16 of their low structures, and went on with 8, of which 4 had the full settings. A potential also chose some of the relaxations' steps, but every structure here ends on DFT's own forces (at most 0.06 eV/Å, or 0.08 in the other relaxed methods).", "definitions": "A cluster is heaped if an atom sits on top of others, or stands over 1.2 Å above one and clearly further from the slab, so an upright one counts. Any other is called flat, and can be tilted, puckered or even three-dimensional. Either may be a saddle. One under which a bond of the slab has parted counts apart, as reacted. Reactions, alloying and defects weren't searched for. But for their difference, the energies are of the lower of flat and heaped, and a positive binding is a gain.", "known_errors": "This method missed our own marks against measurements. In r²SCAN+rVV10, dimers' binding on metals had a median error of 47% (0.09 eV; always guessing the measured median gives 34%), too strong in 6 of 14, with the right sign in 10 of 11 changes over 0.1 eV. Lone atoms' binding, nearly all on metals, had a median error of 26% (0.53 eV; always guessing the measured median gives 15%), too strong in 21 of 26, with the right sign in 48 of 62 changes over 0.1 eV. Whether the flat cluster of six is the lower gave the observed wetting in 50 of 59 pairs, and wrongly said 'wets' in 9 and 'does not wet' in 0, while guessing that metals alone are wetted gets 50. No nitride, silica or passivated face was among these. A search of twice the effort from another seed, on 25 random pairs of this sort, ended over 0.1 eV lower for 8 of 129 structures and as much higher for 1 (by at most 1.2 eV, or 11% of that one's binding against free atoms). It found 6 forms that the first hadn't, and missed 3. With a denser mesh (and a metal one layer thicker) or a wider sheet, the binding per atom of 12 clusters of four against free atoms moved by at most 0.09 eV (2%). Heaped less flat moved by at most 0.11 eV (10% of its mean size), but for one case whose new search missed the lowest heap, by 2.0 eV.", "doubts": ["Some of these results are doubtful; see the notes after them."], "energies_eV": {"heaped less flat, for the whole cluster (positive if flat is lower)": {"PBEsol": 1.61, "RPBE": 1.28}, "binding per atom, against lone adatoms": {"PBEsol": 0.06, "r²SCAN+rVV10": 0.06, "RPBE": 0.06}, "binding of the last atom, against a lone adatom": {"PBEsol": 0.15, "r²SCAN+rVV10": 0.15, "RPBE": 0.14}, "energy per atom over the bulk metal": {"PBEsol": -0.47, "r²SCAN+rVV10": -0.43, "RPBE": -0.37}, "binding per atom, against free atoms": {"PBEsol": 2.18, "r²SCAN+rVV10": 2.25, "RPBE": 1.7}}, "agreement_on_the_sign": {"heaped less flat, for the whole cluster (positive if flat is lower)": "all 2 methods agree", "binding per atom, against lone adatoms": "all 3 methods agree"}, "changes_of_form": ["In r²SCAN+rVV10 the heaped cluster became flat.", "Of the heaped structures that PBEsol followed, 7 became flat. So the one that is given may be barely stable, or a saddle."], "structures_in_PBEsol": {"surface_cell_ang": [[10.35, 0.0], [-5.17, 8.96]], "flat": {"shape": "planar", "raised_atoms": 0, "distances_between_neighbours_ang": [3.24, 3.24, 3.24], "each_atom's_nearest_in_the_slab_ang": ["Ti 2.89, Ti 2.89, Ti 2.93", "Ti 2.89, Ti 2.89, Ti 2.92", "Ti 2.89, Ti 2.89, Ti 2.93"], "heights_over_the_clean_slab's_highest_atom_but_H_ang": [2.34, 2.34, 2.34], "largest_move_of_a_slab_atom_but_H_ang": 0.09, "atoms'_Hirshfeld_moments_muB": [0.0, 0.0, 0.0], "moment_of_the_cell_muB": 2.2, "work_function_eV": 3.43, "binding_within_the_cluster_lifted_off_and_frozen_eV": 0.71, "binding_of_that_frozen_cluster_to_the_slab_eV": 5.84, "distance_to_its_periodic_image_ang": 7.7, "atoms_from_its_middle_ang": ["Mg -0.93 1.62 0.00", "Mg 1.87 0.00 0.00", "Mg -0.93 -1.62 0.00"], "nearest_slab_atoms_ang": ["Ti -2.57 1.48 -2.37", "Ti -2.57 -1.47 -2.37", "Ti 2.57 -1.49 -2.37", "Ti 0.02 -2.97 -2.37", "Ti 0.02 2.97 -2.37", "Ti 2.57 1.50 -2.37", "Ti 0.01 0.00 -2.25"]}, "heaped": {"shape": "planar", "raised_atoms": 1, "distances_between_neighbours_ang": [3.05, 3.05, 3.45], "each_atom's_nearest_in_the_slab_ang": ["Ti 2.90, Ti 2.92, Ti 2.92", "Ti 2.91, Ti 2.92, Ti 2.93", "Ti 4.87"], "heights_over_the_clean_slab's_highest_atom_but_H_ang": [2.32, 2.33, 4.84], "largest_move_of_a_slab_atom_but_H_ang": 0.04, "atoms'_Hirshfeld_moments_muB": [0.1, 0.1, 0.0], "moment_of_the_cell_muB": 4.4, "work_function_eV": 3.24, "binding_within_the_cluster_lifted_off_and_frozen_eV": 0.65, "binding_of_that_frozen_cluster_to_the_slab_eV": 4.29, "distance_to_its_periodic_image_ang": 6.9, "atoms_from_its_middle_ang": ["Mg 1.72 -0.02 -0.84", "Mg -1.73 -0.04 -0.83", "Mg 0.01 0.06 1.68"], "nearest_slab_atoms_ang": ["Ti 2.60 1.45 -3.19", "Ti -2.58 -1.52 -3.19", "Ti -2.58 1.44 -3.19", "Ti 2.60 -1.53 -3.18", "Ti 0.00 -0.04 -3.20"]}}, "lone_adatom": {"binding_against_the_free_atom_eV": {"PBEsol": 2.13, "r²SCAN+rVV10": 2.19, "RPBE": 1.64}, "in_PBEsol": {"each_atom's_nearest_in_the_slab_ang": ["Ti 2.86, Ti 2.86, Ti 2.87"], "heights_over_the_clean_slab's_highest_atom_but_H_ang": [2.25], "largest_move_of_a_slab_atom_but_H_ang": 0.03, "atoms'_Hirshfeld_moments_muB": [0.0], "moment_of_the_cell_muB": 5.4, "work_function_eV": 3.85}}, "free_atom's_unpaired_electrons": {"PBEsol": 0.0, "r²SCAN+rVV10": 0.0, "RPBE": 0.0}, "bulk_metal_cohesive_energy_eV": {"PBEsol": 1.72, "r²SCAN+rVV10": 1.82, "RPBE": 1.33}, "clean_slab_in_PBEsol": {"work_function_eV": 4.6}, "other_runs": "Those of the lone adatom, the clean slab and the other references are in this pair's record of two atoms, and each smaller cluster's in its own.", "notes_on_the_results": {"doubts": ["The program questioned the state or energy of the lone adatom in PBEsol (unconfirmed_state), the lone adatom in RPBE (unconfirmed_state), the flat cluster of 2 in r²SCAN+rVV10 (unconfirmed_state) and the flat cluster of 2 in RPBE (unconfirmed_state).", "The clean slab is magnetic in PBEsol, r²SCAN+rVV10 and RPBE, which may be an artefact, and the energies there include whatever of that magnetism the metal quenches."]}, "run_times": ["relaxations with a learned potential, and not DFT, 3 runs (99 atoms): 1 to 11 s each on one shared H100.", "search for a cluster's structures on the learned potential PET-MAD-S v1.6.0 (99 atoms): 345 s on 8 vCPUs (Intel Xeon).", "search for a cluster's structures on the learned potential PET-OMat-S v1.0.0 (99 atoms): 538 s on 8 vCPUs (AMD EPYC).", "PBEsol points of a first look at a cluster, in the DFT code, 3 runs (99 atoms): 89 to 130 s each on 16 vCPUs (AMD EPYC).", "PBEsol points of a first look at a cluster (first steps chosen on PET-MAD-S v1.6.0, corrected to them), in the DFT code, 5 runs (99 atoms): 81 to 157 s each on 16 vCPUs (AMD EPYC).", "PBEsol points of a first look at a cluster (first steps chosen on PET-OMat-S v1.0.0, corrected to them), in the DFT code, 8 runs (99 atoms): 77 to 132 s each on 16 vCPUs (AMD EPYC).", "PBEsol points that relax a cluster (first steps chosen on PET-MAD-S v1.6.0, corrected to them), in the DFT code, 4 runs (99 atoms): 91 to 408 s each on 16 vCPUs (AMD EPYC).", "PBEsol points that relax a cluster (first steps chosen on PET-OMat-S v1.0.0, corrected to them), in the DFT code, 2 runs (99 atoms): 82 to 631 s each on 16 vCPUs (AMD EPYC).", "PBEsol points that relax a cluster, with the search for lower states (first steps chosen on PET-MAD-S v1.6.0, corrected to them), in the DFT code, 3 runs (99 atoms): 437 to 948 s each on 32 vCPUs (AMD EPYC).", "PBEsol points that relax a cluster, with the search for lower states (first steps chosen on PET-OMat-S v1.0.0, corrected to them), in the DFT code (99 atoms): 365 s on 32 vCPUs (AMD EPYC).", "r²SCAN+rVV10 points that relax a cluster, with the search for lower states (first steps chosen on PET-OMat-S v1.0.0, corrected to them), in the DFT code (99 atoms): 1,586 s on 32 vCPUs (AMD EPYC 9755).", "RPBE points that relax a cluster, with the search for lower states (first steps chosen on PET-OMat-S v1.0.0, corrected to them), in the DFT code (99 atoms): 490 s on 32 vCPUs (Intel Xeon).", "PBEsol single points of a cluster lifted off its slab, with the search for lower states, in the DFT code, 2 runs (3 atoms): 11 s each on 8 vCPUs (AMD EPYC).", "r²SCAN+rVV10 points that relax a cluster, with the search for lower states (first steps chosen on PET-MAD-S v1.6.0, corrected to them), in the DFT code (99 atoms): 3,357 s on 32 vCPUs (AMD EPYC 9755).", "RPBE points that relax a cluster, with the search for lower states (first steps chosen on PET-MAD-S v1.6.0, corrected to them), in the DFT code (99 atoms): 1,033 s on 32 vCPUs (AMD EPYC 9755)."]}